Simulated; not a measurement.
{"formula": "Ba5SnCl5", "space_group": "C2/m", "property": "Bader charges", "method": {"name": "r²SCAN+rVV10, with Bader's analysis of the density", "program": "our DFT code", "known_error": "In our tests on over 100 crystals, our DFT code's and VASP's mean charges of an element differed by 0.01 e in the median, and by about 0.3 e at most, in perchlorates, where our DFT code's match a calculation with all the electrons."}, "notes": ["Sites are numbered by element in the order of the structure's list, and are given only where an element's atoms differ by 0.05 e or more.", "A Bader charge is not an oxidation state: in a salt it's usually smaller, and in an alloy it also counts how the atoms share the space.", "Our own script averages the atoms' charges, and gives any maximum of the density on a bond between two like atoms of a non-metal or metalloid to those atoms.", "Electrons between the atoms, as in an electride, count as an atom's unless the density has a maximum there.", "The values leave out spin–orbit coupling."], "structure": {"cell": {"a": 14.408, "b": 6.519, "c": 9.273, "beta": 108.41}, "sites": [["Ba", "2a", 0, 0, 0], ["Ba", "4i", 0.3318, 0, 0.1706], ["Ba", "4i", 0.3359, 0, 0.6621], ["Sn", "2b", 0, 0.5, 0], ["Cl", "2d", 0, 0.5, 0.5], ["Cl", "4i", 0.1729, 0, 0.8343], ["Cl", "4i", 0.1672, 0, 0.3395]], "relaxed_in": "r²SCAN+rVV10", "starting_structure": "a guess, made by putting other elements into a known structure and scaling its cell"}, "values": {"mean_charges_e": {"Ba": 1.32, "Sn": -2.13, "Cl": -0.9}, "charges_of_unlike_sites_e": {"Ba1": 1.27, "Ba2": 1.34, "Ba3": 1.34}, "mean_basin_volumes_Å3": {"Ba": 31.0, "Sn": 57.5, "Cl": 37.4}}, "ground_state": {"method": "r²SCAN+rVV10", "program": "our DFT code", "energy_above_hull_meV_per_atom": 123, "magnetic_order": "none"}, "notes_on_the_results": {"notes": ["The basins leave out 3% of the cell, where the density is under 0.001 electrons per bohr³."]}, "run_times": {"this_property": ["Our DFT code, r²SCAN+rVV10 single point with Bader charges (11 atoms, 240 k-points): 25 s on 16 vCPUs (Intel Xeon)."]}}